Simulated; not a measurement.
{"property": "segregation of a dopant, solute or vacancy to a planar fault", "host": "Ti", "host_structure": "hcp", "fault": "top of the slip by 1/3[-1 2 -1 0] on (1 0 -1 0)", "guest": "Re on a site of Ti", "series": ["Guests on sites of Ti at the top of the slip by 1/3[-1 2 -1 0] on (1 0 -1 0) in hcp Ti"], "definition": "A segregation energy is that of the cell with the guest at a site, less that with it at the reference, 11.1 Å from the fault's middle. A negative one means that the fault binds the guest. The crystal has slipped by 0.35 of the vector, where its energy is highest, so a negative one lowers the barrier to slip.", "method": "r²SCAN, with plane waves and PAW, in a fixed periodic cell of 144 sites, in which the faults lie 23 Å apart and the guest 11.0 Å from its images. The learned potential PET-MAD, which knows no charge, relaxed 15 starts, with the guest or its neighbours pushed off each site. r²SCAN relaxed every atom, from each ideal site, keeping each start's symmetry, with each atomic plane's centre held sideways. The plane waves faded out smoothly about a cutoff of 420 eV, with Gaussian smearing of 0.2 eV, and energies are taken to zero width. It was relaxed on 3×3×1 k-points, and its energy is on 6×6×2. The DFT code's search for lower electronic states ran on each final structure, on the coarser mesh, and included magnetic ones. PBEsol and RPBE repeated the main sites as single points on r²SCAN's structures, at 330 and 330 eV. The structures were scaled by 0.989 for PBEsol and 1.011 for RPBE, which brings the pure host to that functional's own volume. There is no spin–orbit coupling, and no vibration or temperature. Neighbours are listed out to 3.51 Å, or to 1.22 times the nearest one's distance if that is more. As the guest left the centre of a far site, it was also pushed that way at each site where it had stayed at the centre, and the opposite way to its move at every site, and relaxed again.", "known_errors": "These segregation energies haven't been checked against measurements. Wider or longer cells, or denser k-meshes, moved the energies of ten substitutional solutes in nonmagnetic elemental metals by 0.005 eV (5%) on average, and at most by 0.02. Larger cells weren't tried in compounds. A search with three times the starts and no symmetry changed one of 13 cases drawn at random, none of them an interstitial, by over 0.01 eV. That was Ni in TiN, by 0.06, which can leave its site in several directions. A metal's expansion is an estimate, corrected by the finer mesh's stress and a guessed stiffness, and can differ by 0.05 Å from its relaxed structure's.", "doubts": ["Some of these results are doubtful; see the notes after them."], "segregation_energy_on_the_site_nearest_the_fault's_middle_eV": {"PBEsol": -0.436, "RPBE": -0.38}, "lowest_site_near_the_fault": {"height_ang": -1.85, "segregation_energy_eV": {"PBEsol": -0.55, "RPBE": -0.555}}, "sites": [{"height_ang": -0.81, "segregation_energy_eV": {"PBEsol": -0.436, "RPBE": -0.38}, "r2SCAN": {"without_the_guest": {"neighbours_ang": "1 Ti at 2.703, 6 Ti at 2.935, 2 Ti at 2.994, 2 Ti at 3.014, 2 Ti at 3.416", "moment_muB": -0.44}, "neighbours_ang": "1 Ti at 2.514, 1 Ti at 2.758, 2 Ti at 2.774, 2 Ti at 2.877, 2 Ti at 2.904, 2 Ti at 2.977, 1 Ti at 3.130, 2 Ti at 3.495, 1 Ti at 3.503", "move_off_the_site_ang": 0.15, "moment_muB": -0.03}}, {"height_ang": -1.85, "segregation_energy_eV": {"PBEsol": -0.55, "RPBE": -0.555}, "r2SCAN": {"without_the_guest": {"neighbours_ang": "1 Ti at 2.703, 2 Ti at 2.801, 2 Ti at 2.898, 6 Ti at 2.935", "moment_muB": 0.41}, "neighbours_ang": "1 Ti at 2.549, 1 Ti at 2.649, 1 Ti at 2.658, 2 Ti at 2.679, 2 Ti at 2.722, 1 Ti at 3.052, 2 Ti at 3.202, 1 Ti at 3.243, 1 Ti at 3.429", "move_off_the_site_ang": 0.44, "moment_muB": 0.02}}, {"height_ang": -3.42, "r2SCAN": {"without_the_guest": {"neighbours_ang": "2 Ti at 2.801, 4 Ti at 2.898, 2 Ti at 2.936, 2 Ti at 2.957, 2 Ti at 2.994", "moment_muB": 0.0}, "neighbours_ang": "2 Ti at 2.652, 1 Ti at 2.774, 1 Ti at 2.806, 1 Ti at 2.831, 1 Ti at 2.877, 2 Ti at 2.957, 2 Ti at 2.982, 1 Ti at 3.119, 1 Ti at 3.136", "move_off_the_site_ang": 0.24, "moment_muB": -0.01}}, {"height_ang": -9.42, "r2SCAN": {"without_the_guest": {"neighbours_ang": "2 Ti at 2.866, 4 Ti at 2.879, 6 Ti at 2.936", "moment_muB": -0.01}, "neighbours_ang": "2 Ti at 2.636, 4 Ti at 2.728, 1 Ti at 3.014, 1 Ti at 3.022, 3 Ti at 3.081, 1 Ti at 3.086", "move_off_the_site_ang": 0.38, "moment_muB": 0.0}}, {"height_ang": 11.1, "role": "the reference", "stands_at_eV": 0.0, "r2SCAN": {"without_the_guest": {"neighbours_ang": "2 Ti at 2.866, 4 Ti at 2.876, 4 Ti at 2.936, 2 Ti at 2.943", "moment_muB": -0.0}, "neighbours_ang": "2 Ti at 2.631, 4 Ti at 2.723, 1 Ti at 3.021, 1 Ti at 3.027, 2 Ti at 3.091, 2 Ti at 3.103", "move_off_the_site_ang": 0.4, "moment_muB": 0.0}}], "clean_fault_r2SCAN": {"energy_mJ_per_m2": 294, "expansion_along_the_normal_ang": 0.18, "volume_for_each_site_ang3": 17.45}, "perfect_crystal_r2SCAN": {"space_group": "P6_3/mmc (194)", "unstrained_cell_to_which_the_indices_refer": {"a_ang": 2.936, "b_ang": 2.936, "c_ang": 4.639, "alpha": 90.0, "beta": 90.0, "gamma": 120.0}, "bulk_modulus_at_fixed_shape_and_sites_GPa": 117}, "structures_r2SCAN": {"about": "The atoms are those nearest the guest, in Å from it, with z along the fault's normal.", "cell_ang": [[5.872, -9.278, 0.0], [5.872, 9.278, 0.0], [0.44, 0.0, 23.067]], "at_a_height_of_-0.81_ang": ["Re 0.000 0.000 0.000", "Ti 0.631 0.000 2.434", "Ti -2.758 0.000 -0.029", "Ti -0.925 2.211 1.397", "Ti -0.925 -2.211 1.397", "Ti -1.279 0.000 -2.575", "Ti 2.878 0.000 -0.027", "Ti 1.469 2.257 -1.086", "Ti 1.469 -2.257 -1.086", "Ti -1.299 2.393 -1.203", "Ti -1.299 -2.393 -1.203", "Ti 1.536 0.000 -2.728", "Ti 2.076 2.321 1.587", "Ti 2.076 -2.321 1.587", "Ti -2.366 0.000 2.583", "Ti 0.098 2.340 -3.681", "Ti 0.098 -2.340 -3.681", "Ti 3.557 0.000 2.587", "Ti 0.147 4.672 -0.103", "Ti 0.147 -4.672 -0.103", "Ti 0.535 2.297 4.125", "Ti 0.535 -2.297 4.125", "Ti -3.883 -2.321 1.510", "Ti -3.883 2.321 1.510", "Ti -4.220 -2.316 -1.141", "Ti -4.220 2.316 -1.141", "Ti -4.279 0.000 -2.667", "Ti -0.907 0.000 5.055", "Ti -2.806 -2.304 -3.637", "Ti -2.806 2.304 -3.637"], "at_the_reference": ["Re 0.000 0.000 0.000", "Ti 1.504 0.000 2.159", "Ti -1.502 0.000 2.160", "Ti -1.457 -2.265 0.393", "Ti -1.457 2.265 0.393", "Ti 1.461 -2.265 0.392", "Ti 1.461 2.265 0.392", "Ti -2.991 0.000 -0.430", "Ti 2.996 0.000 -0.430", "Ti 0.002 -2.325 -2.037", "Ti 0.002 2.325 -2.037", "Ti -1.438 0.000 -2.750", "Ti 1.442 0.000 -2.748", "Ti 0.002 -2.280 2.970", "Ti 0.002 2.280 2.970", "Ti -2.979 -2.351 -2.106", "Ti -2.979 2.351 -2.106", "Ti 2.983 -2.351 -2.107", "Ti 2.983 2.351 -2.107", "Ti 0.002 4.621 -0.420", "Ti 0.002 -4.621 -0.420", "Ti 0.002 0.000 4.686", "Ti -2.949 -2.329 2.999", "Ti -2.949 2.329 2.999", "Ti 2.953 -2.329 2.998", "Ti 2.953 2.329 2.998", "Ti -4.405 0.000 2.133", "Ti 4.410 0.000 2.132", "Ti 1.462 4.614 2.133", "Ti -1.458 -4.614 2.133"]}, "notes_on_the_results": {"doubts": ["The guest lies 0.4 Å off its site at the reference, and not every direction was tried at each site. ", "r²SCAN gave the host's atoms moments of up to 0.64 μB, though it isn't a magnet, and magnetised the fault even without a guest. It tends to overstate metals' magnetism."]}, "run_times": ["r²SCAN relaxation of the perfect crystal, in the DFT code (2 atoms): 17 s on 8 vCPUs (AMD EPYC).", "r²SCAN single points of the perfect crystal, in the DFT code (18 atoms): 259 s on 8 vCPUs (AMD EPYC).", "r²SCAN relaxations and single points along a slip, in the DFT code, 2 runs (18 atoms): 1,032 to 3,156 s each on 16 vCPUs (AMD EPYC).", "a search of a guest's sites and forms on the learned potential PET-MAD (144 atoms): 52 s on 16 vCPUs (AMD EPYC).", "r²SCAN runs of the wide cell without a guest, in the DFT code, 2 runs (144 atoms): 291 to 595 s each on 16 vCPUs (AMD EPYC, Intel Xeon).", "r²SCAN relaxation and single point of a guest at one site, in the DFT code, 9 runs (144 atoms): 5,880 to 17,914 s each on 32 vCPUs (AMD EPYC, AMD EPYC 9755, Intel Xeon).", "r²SCAN relaxation and single point of a guest at one site, in the DFT code (144 atoms): 395 s on one H100.", "PBEsol search for the perfect crystal's volume, in the DFT code (2 atoms): 5 s on 8 vCPUs (AMD EPYC).", "PBEsol single points on r²SCAN's structures, in the DFT code, 3 runs (144 atoms): 1,043 to 2,543 s each on 16 vCPUs (AMD EPYC 9755, Intel Xeon 6975P-C, Intel Xeon Platinum 8488C).", "RPBE search for the perfect crystal's volume, in the DFT code (2 atoms): 7 s on 8 vCPUs (AMD EPYC).", "RPBE single points on r²SCAN's structures, in the DFT code, 3 runs (144 atoms): 1,519 to 1,998 s each on 16 vCPUs (AMD EPYC 9755, Intel Xeon 6975P-C)."]}